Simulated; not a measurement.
{"material": "Fd-3m MgAl₂O₄(111) on R-3 MgTiO₃(01-12)", "family": "junctions of semiconductors and insulators", "design": {"substrate": "MgTiO3", "film": "MgAl2O4", "fit": 1}, "method": "One abrupt interface between two stoichiometric slabs in vacuum, at 0 K, with the film strained to the substrate. Indices are on the axes of each space group's standard setting. Each crystal was relaxed beforehand in r²SCAN+rVV10 in VASP. The learned potential PET-MAD ranked its faces and endings, and with D3 chose the arrangement, and but for magnetic metals and some other magnets set the film's thinning and inner displacements and each slab's far face, which DFT holds as they are. r²SCAN+rVV10 in our DFT code (PAW, 480 eV, dipole correction) relaxed up to 6 Å on each side of the interface, and the same atoms of each slab alone, for up to three pairs of endings. The values are those of the pair with the highest work of separation less the cost of its two cuts, which is the potential's less what the bare slabs gain in DFT. Band edges are those of the unstrained bulk crystals in HSE06, plus any spin–orbit shift from r²SCAN in VASP, lined up by the atoms' potentials in each slab's middle, and followed to the interface along any field there.", "check_against_measurements": {"summary": "The valence offsets were compared with published measurements on 103 pairs, whatever face was measured, and the conduction offsets on 40, many of them derived from measured gaps. They were 0.91 and 0.93 eV off (root mean square). Half of the valence offsets were within 0.38 eV, but 19 missed by over 1 eV, and the worst by 3.9 eV. Sorted afterwards, those with a face that is said to be made neutral by a partly filled plane, or with a warning of a field, did no better than predicting no change, and those with a gap of over 6 eV were about 1.2 eV off. The work and the dipole are unchecked. About a fifth of the library was added after this comparison: most of its magnets, ordered alloys and semimetals, every crystal of over 24 atoms, and those with Pr, Nd or a noble gas.", "properties": {"valence offset": {"bar": "missed, with a mean error in a change of 0.92 eV, against a bar of 0.35 and 1.76 for predicting no change", "least_change_taken_as_resolved": "0.95 eV"}, "conduction offset": {"bar": "missed, with a mean error in a change of 0.70 eV, against a bar of 0.35 and 1.42 for predicting no change", "least_change_taken_as_resolved": "0.95 eV"}}}, "known_limit": "Our DFT code often warns that a k-mesh, which is shifted off Γ, lacks the crystal's symmetry. For 107 bulk crystals with that warning, the HSE06 gaps were within 0.1 eV of VASP's. Its effect on the slabs is untested.", "warnings": ["Nothing tests how far the two crystals would react in time, or whether this interface could be grown. Other faces, endings or oxygen contents can give very different values."], "caution": "Some of these results are doubtful; see the notes after them.", "substrate": {"formula": "MgTiO3", "space_group": "R-3", "lattice_lengths_A": [5.045, 5.045, 13.805], "face": "(01-12)", "cells_in_the_ending": 1, "outer_planes_before_relaxing": "O₂, MgTi at 0.4 Å, O₂ at 1.2 Å, MgTiO at 2.1 Å", "on_the_relaxed_bare_face": "each element's outermost atom lies at a depth of 0.0 Å for O, 0.4 Å for Mg and 0.5 Å for Ti", "hse06_gap_eV": 5.27, "r2scan_rvv10_gap_without_spin_orbit_coupling_eV": 4.02, "spin_orbit_coupling_included": false, "bare_ionisation_energy_eV": 7.64, "bare_electron_affinity_eV": 2.37}, "film": {"formula": "MgAl2O4", "space_group": "Fd-3m", "lattice_lengths_A": [8.062, 8.062, 8.062], "face": "(111)", "cells_in_the_ending": 2, "outer_planes_before_relaxing": "Al, Mg₂ at 0.6 Å, O₈ at 1.3 Å, Al₆ at 2.3 Å", "on_the_relaxed_bare_face": "each element's outermost atom lies at a depth of 0.0 Å for Al, 0.3 Å for Mg and 0.7 Å for O", "note": "The lattice lengths are the unstrained crystal's, and the bare levels the strained film's.", "hse06_gap_eV": 7.27, "r2scan_rvv10_gap_without_spin_orbit_coupling_eV": 6.22, "spin_orbit_coupling_included": false, "bare_ionisation_energy_eV": 5.13, "bare_electron_affinity_eV": -2.14}, "fit": "2 cells of MgAl₂O₄(111) on 2 of MgTiO₃(01-12), with [1-10] along [01-1-1], in 54.9 Å² and 212 atoms; the film is strained by +2.2% and −4.5% in the plane and +0.6% along its normal", "values": {"valence_offset_eV": 0.24, "conduction_offset_eV": 2.25, "work_of_separation_J_per_m2": 2.72, "shortest_distance_across_A": 1.85, "interface_dipole_eV": -2.27, "alignment": "staggered (type II), with the lower conduction edge in MgTiO₃ and the higher valence edge in MgAl₂O₄"}, "standard_errors": {}, "definitions": {"valence_offset_eV": "The film's valence edge less the substrate's.", "conduction_offset_eV": "The film's conduction edge less the substrate's.", "work_of_separation_J_per_m2": "The energy to part the interface into two relaxed slabs, with the film still strained.", "shortest_distance_across_A": "The shortest distance between an atom of the substrate and one of the film.", "interface_dipole_eV": "How far joining raises the film's levels against the substrate's, from where a common vacuum level puts them."}, "search": ["the learned potential PET-MAD, with D3's dispersion, relaxed 32 placings, and has a work of separation of 2.79 J/m² for this one", "MgTiO₃ ends, before relaxing and in one cell of its face, in O₂, MgTi at 0.4 Å, O₂ at 1.2 Å, MgTiO at 2.1 Å", "MgAl₂O₄(111) is made neutral by a partly filled outer plane, and ends, before relaxing and in 2 cells of its face, in Al, Mg₂ at 0.6 Å, O₈ at 1.3 Å, Al₆ at 2.3 Å"], "other_endings": [], "bonding": "shortest distance across 1.85 Å (Al–O, the film's atom first); contacts within 1.17 times their covalent radii and 0.7 Å of both atoms' shortest: Al–O 3.6 per nm² at 1.85–1.96 Å, Mg–O 7.3 per nm² at 1.99–2.34 Å, O–Ti 5.5 per nm² at 2.03–2.35 Å, O–Mg 1.8 per nm² at 2.05 Å, Mg–Mg 1.8 per nm² at 2.58 Å", "structure": {"cell_A": [[0.0, 5.446, 0.0], [-10.089, 0.0, 0.0], [0.0, 0.0, 50.4]], "symbols": "O O Ti Mg O O Mg Ti O O O O Ti Mg O O Mg Ti O O O O Ti Mg O O Mg Ti O O O O Ti Mg O O Mg Ti O O O O Ti Mg O O Mg Ti O O O O Ti Mg O O Mg Ti O O O O Ti Mg O O Mg Ti O O O O Ti Mg O O Mg Ti O O O O Ti Mg O O Mg Ti O O O O Ti Mg O O Mg Ti O O Al Mg Mg O O O O O O O O Al Al Al Al Al Al O O O O O O O O Mg Mg Al Al Mg Mg O O O O O O O O Al Al Al Al Al Al O O O O O O O O Mg Mg Al Al Mg Mg O O O O O O O O Al Al Al Al Al Al O O O O O O O O Mg Mg Al Al Mg Mg O O O O O O O O Al Al Al Al Al Al O O O O O O O O Mg Mg Al", "substrate_atoms": 100, "positions_from_the_learned_potential_A": [[-0.71, 3.89, 7.0], [-1.61, 1.09, 7.13], [-5.23, 0.08, 7.53], [-2.39, 2.95, 7.43], [-3.98, 1.64, 8.0], [-3.46, 4.52, 8.15], [-4.98, 3.15, 8.89], [-2.63, 0.56, 8.88], [-0.84, 5.25, 9.25], [-1.81, 2.48, 9.37], [-3.24, 0.66, 10.63], [-4.2, 3.35, 10.77], [-2.51, 2.6, 11.07], [-0.0, 5.29, 11.09], [-1.53, 4.0, 11.81], [-0.98, 1.43, 11.89], [-2.52, 0.13, 12.62], [-0.0, 2.84, 12.62], [-3.36, 2.08, 12.91], [-4.35, 4.78, 13.03], [-0.7, 2.99, 14.35], [-1.68, 0.24, 14.47], [-5.04, 4.92, 14.76], [-2.52, 2.19, 14.76], [-4.06, 0.89, 15.49], [-3.51, 3.77, 15.58], [-5.04, 2.47, 16.31], [-2.52, 5.18, 16.31], [-0.84, 4.41, 16.6], [-1.83, 1.67, 16.72], [-3.22, 5.33, 18.04], [-4.2, 2.58, 18.16], [-2.52, 1.81, 18.45], [-0.0, 4.52, 18.45], [-1.54, 3.22, 19.13], [-0.97, 0.68, 19.22], [-2.56, 4.8, 19.88], [-10.07, 2.09, 19.97], [-3.37, 1.28, 20.3], [-4.29, 3.96, 20.54], [-0.8, 2.2, 21.67], [-1.78, 4.95, 21.64], [-4.7, 3.93, 22.38], [-2.63, 1.27, 22.25], [-3.99, 5.42, 23.35], [-3.54, 2.84, 23.24], [-4.94, 1.65, 24.16], [-2.49, 4.64, 24.62], [-1.05, 3.5, 23.91], [-1.6, 0.7, 23.95], [-5.75, 3.89, 7.0], [-6.65, 1.09, 7.13], [-0.19, 0.08, 7.53], [-7.44, 2.95, 7.43], [-9.03, 1.64, 8.0], [-8.5, 4.52, 8.15], [-10.02, 3.15, 8.89], [-7.67, 0.56, 8.88], [-5.89, 5.25, 9.25], [-6.85, 2.48, 9.37], [-8.28, 0.66, 10.63], [-9.24, 3.35, 10.77], [-7.55, 2.6, 11.07], [-5.05, 5.29, 11.09], [-6.58, 4.0, 11.81], [-6.03, 1.43, 11.89], [-7.57, 0.13, 12.62], [-5.04, 2.84, 12.62], [-8.41, 2.08, 12.91], [-9.39, 4.78, 13.03], [-5.74, 2.99, 14.35], [-6.73, 0.24, 14.47], [-10.09, 4.92, 14.76], [-7.57, 2.19, 14.76], [-9.11, 0.89, 15.49], [-8.55, 3.77, 15.58], [-10.09, 2.47, 16.31], [-7.57, 5.18, 16.31], [-5.89, 4.41, 16.6], [-6.87, 1.67, 16.72], [-8.26, 5.33, 18.04], [-9.25, 2.58, 18.16], [-7.57, 1.81, 18.45], [-5.04, 4.52, 18.45], [-6.58, 3.2, 19.17], [-6.04, 0.65, 19.29], [-7.63, 4.75, 19.93], [-5.03, 2.06, 20.02], [-8.42, 1.28, 20.33], [-9.42, 3.92, 20.49], [-5.63, 2.12, 21.75], [-6.73, 4.71, 21.72], [-0.41, 4.09, 22.18], [-7.38, 1.33, 22.08], [-9.13, 5.31, 22.88], [-8.42, 2.58, 23.42], [-10.09, 1.52, 23.3], [-7.53, 4.32, 23.23], [-5.99, 3.5, 23.91], [-6.83, 0.61, 24.0], [-10.01, 4.54, 43.4], [-6.63, 4.54, 43.02], [-1.81, 1.82, 42.96], [-5.78, 0.5, 42.3], [-8.49, 4.54, 42.58], [-5.78, 3.13, 42.3], [-0.68, 3.26, 42.57], [-3.47, 1.82, 42.34], [-0.68, 0.39, 42.58], [-3.23, 4.54, 42.29], [-8.32, 1.82, 42.27], [-9.06, 0.52, 41.28], [-1.71, 4.54, 41.31], [-9.06, 3.13, 41.27], [-4.19, 3.18, 41.43], [-6.59, 1.82, 41.42], [-4.19, 0.46, 41.43], [-9.99, 4.55, 40.49], [-4.99, 1.82, 40.33], [-7.58, 3.08, 40.18], [-4.66, 4.54, 40.15], [-7.58, 0.56, 40.18], [-2.44, 0.34, 40.19], [-9.79, 1.82, 40.17], [-2.44, 3.3, 40.19], [-6.48, 4.54, 39.59], [-1.52, 1.82, 39.52], [-3.19, 4.54, 39.0], [-8.19, 1.82, 38.96], [-9.92, 4.54, 38.48], [-4.86, 1.82, 38.45], [-8.91, 0.58, 37.73], [-1.65, 4.54, 37.76], [-8.91, 3.06, 37.73], [-3.86, 3.3, 37.73], [-6.69, 1.82, 37.76], [-3.86, 0.34, 37.73], [-6.46, 4.54, 37.61], [-1.42, 1.82, 37.61], [-2.29, 0.46, 36.63], [-4.81, 4.54, 36.63], [-2.28, 3.18, 36.63], [-7.33, 3.18, 36.63], [-9.85, 1.82, 36.63], [-7.33, 0.46, 36.63], [-3.15, 4.54, 35.65], [-8.2, 1.82, 35.65], [-0.71, 3.06, 35.53], [-7.97, 4.54, 35.5], [-0.7, 0.58, 35.53], [-5.75, 0.34, 35.53], [-2.92, 1.82, 35.5], [-5.75, 3.3, 35.53], [-9.8, 4.54, 34.86], [-4.76, 1.82, 34.86], [-6.49, 4.54, 34.29], [-1.44, 1.82, 34.29], [-3.18, 4.54, 33.72], [-8.22, 1.82, 33.72], [-2.18, 0.58, 33.05], [-5.01, 4.54, 33.08], [-2.18, 3.06, 33.05], [-7.23, 3.3, 33.05], [-10.06, 1.82, 33.08], [-7.23, 0.34, 33.05], [-9.82, 4.54, 32.93], [-4.78, 1.82, 32.93], [-5.65, 0.46, 31.95], [-8.17, 4.54, 31.95], [-5.65, 3.18, 31.95], [-0.6, 3.18, 31.95], [-3.13, 1.82, 31.95], [-0.6, 0.46, 31.95], [-6.52, 4.54, 30.97], [-1.47, 1.82, 30.97], [-4.07, 3.06, 30.85], [-1.24, 4.54, 30.82], [-4.07, 0.58, 30.85], [-9.11, 0.34, 30.85], [-6.29, 1.82, 30.82], [-9.11, 3.3, 30.85], [-3.06, 4.54, 30.17], [-8.12, 1.82, 30.16], [-9.8, 4.53, 29.61], [-4.74, 1.83, 29.59], [-6.46, 4.55, 29.04], [-1.44, 1.81, 29.04], [-5.43, 0.58, 28.38], [-8.29, 4.52, 28.46], [-5.46, 3.08, 28.33], [-0.42, 3.27, 28.37], [-3.26, 1.84, 28.37], [-0.4, 0.34, 28.39], [-3.0, 4.54, 28.25], [-8.1, 1.85, 28.24], [-8.93, 0.41, 27.29], [-1.3, 4.54, 27.29], [-8.92, 3.2, 27.24], [-3.84, 3.2, 27.19], [-6.37, 1.81, 27.33], [-3.83, 0.45, 27.23], [-9.75, 4.52, 26.33], [-4.73, 1.8, 26.2], [-7.28, 3.05, 26.17], [-4.38, 4.57, 26.08], [-7.28, 0.51, 26.38], [-2.2, 0.37, 26.27], [-9.47, 1.75, 25.96], [-2.25, 3.33, 26.19], [-6.18, 4.57, 25.61], [-1.29, 1.89, 25.5], [-7.86, 1.72, 25.07]], "relaxed_positions_A": [[-0.71, 3.89, 7.0], [-1.61, 1.09, 7.13], [-5.23, 0.08, 7.53], [-2.39, 2.95, 7.43], [-3.98, 1.64, 8.0], [-3.46, 4.52, 8.15], [-4.98, 3.15, 8.89], [-2.63, 0.56, 8.88], [-0.84, 5.25, 9.25], [-1.81, 2.48, 9.37], [-3.24, 0.66, 10.63], [-4.2, 3.35, 10.77], [-2.51, 2.6, 11.07], [-0.0, 5.29, 11.09], [-1.53, 4.0, 11.81], [-0.98, 1.43, 11.89], [-2.52, 0.13, 12.62], [0.0, 2.84, 12.62], [-3.36, 2.08, 12.91], [-4.35, 4.78, 13.03], [-0.7, 2.99, 14.35], [-1.68, 0.24, 14.47], [-5.04, 4.92, 14.76], [-2.52, 2.19, 14.76], [-4.06, 0.89, 15.49], [-3.51, 3.77, 15.58], [-5.04, 2.47, 16.31], [-2.52, 5.18, 16.31], [-0.84, 4.41, 16.6], [-1.83, 1.67, 16.72], [-3.22, 5.33, 18.04], [-4.2, 2.58, 18.16], [-2.52, 1.81, 18.45], [0.0, 4.52, 18.45], [-1.54, 3.22, 19.13], [-0.97, 0.68, 19.22], [-2.56, 4.8, 19.89], [-10.07, 2.09, 19.99], [-3.37, 1.29, 20.3], [-4.3, 3.96, 20.54], [-0.8, 2.19, 21.69], [-1.78, 4.94, 21.65], [-4.7, 3.92, 22.39], [-2.64, 1.26, 22.26], [-4.01, 5.42, 23.35], [-3.55, 2.82, 23.24], [-4.94, 1.65, 24.19], [-2.51, 4.65, 24.66], [-1.07, 3.51, 23.93], [-1.61, 0.7, 23.96], [-5.75, 3.89, 7.0], [-6.65, 1.09, 7.13], [-0.19, 0.08, 7.53], [-7.44, 2.95, 7.43], [-9.03, 1.64, 8.0], [-8.5, 4.52, 8.15], [-10.02, 3.15, 8.89], [-7.67, 0.56, 8.88], [-5.89, 5.25, 9.25], [-6.85, 2.48, 9.37], [-8.28, 0.66, 10.63], [-9.24, 3.35, 10.77], [-7.55, 2.6, 11.07], [-5.05, 5.29, 11.09], [-6.58, 4.0, 11.81], [-6.03, 1.43, 11.89], [-7.57, 0.13, 12.62], [-5.04, 2.84, 12.62], [-8.41, 2.08, 12.91], [-9.39, 4.78, 13.03], [-5.74, 2.99, 14.35], [-6.73, 0.24, 14.47], [-10.09, 4.92, 14.76], [-7.57, 2.19, 14.76], [-9.11, 0.89, 15.49], [-8.55, 3.77, 15.58], [-10.09, 2.47, 16.31], [-7.57, 5.18, 16.31], [-5.89, 4.41, 16.6], [-6.87, 1.67, 16.72], [-8.26, 5.33, 18.04], [-9.25, 2.58, 18.16], [-7.57, 1.81, 18.45], [-5.04, 4.52, 18.45], [-6.58, 3.21, 19.17], [-6.04, 0.66, 19.28], [-7.63, 4.75, 19.94], [-5.03, 2.06, 20.03], [-8.42, 1.28, 20.33], [-9.43, 3.92, 20.49], [-5.65, 2.12, 21.75], [-6.73, 4.72, 21.72], [-0.41, 4.08, 22.2], [-7.4, 1.34, 22.08], [-9.14, 5.31, 22.87], [-8.42, 2.6, 23.42], [-10.09, 1.51, 23.32], [-7.52, 4.34, 23.25], [-5.99, 3.51, 23.93], [-6.85, 0.63, 24.0], [-9.99, 4.55, 43.44], [-6.61, 4.54, 43.06], [-1.79, 1.83, 43.0], [-5.76, 0.51, 42.34], [-8.47, 4.55, 42.62], [-5.76, 3.14, 42.34], [-0.66, 3.26, 42.61], [-3.46, 1.82, 42.38], [-0.66, 0.39, 42.62], [-3.22, 4.55, 42.33], [-8.3, 1.83, 42.31], [-9.05, 0.52, 41.31], [-1.69, 4.55, 41.34], [-9.05, 3.13, 41.31], [-4.17, 3.18, 41.47], [-6.57, 1.82, 41.45], [-4.17, 0.46, 41.47], [-9.97, 4.55, 40.52], [-4.97, 1.82, 40.37], [-7.56, 3.09, 40.21], [-4.64, 4.55, 40.19], [-7.56, 0.56, 40.22], [-2.42, 0.34, 40.23], [-9.77, 1.83, 40.2], [-2.42, 3.3, 40.23], [-6.46, 4.55, 39.62], [-1.5, 1.82, 39.55], [-3.17, 4.55, 39.04], [-8.18, 1.83, 38.99], [-9.9, 4.55, 38.51], [-4.84, 1.82, 38.48], [-8.89, 0.58, 37.77], [-1.63, 4.55, 37.8], [-8.89, 3.07, 37.76], [-3.84, 3.31, 37.77], [-6.68, 1.82, 37.8], [-3.85, 0.34, 37.76], [-6.44, 4.55, 37.65], [-1.4, 1.82, 37.65], [-2.27, 0.46, 36.67], [-4.79, 4.55, 36.67], [-2.27, 3.19, 36.67], [-7.31, 3.19, 36.67], [-9.83, 1.82, 36.67], [-7.31, 0.46, 36.67], [-3.13, 4.55, 35.69], [-8.18, 1.82, 35.69], [-0.69, 3.07, 35.57], [-7.95, 4.55, 35.54], [-0.69, 0.58, 35.57], [-5.73, 0.34, 35.57], [-2.9, 1.83, 35.54], [-5.73, 3.31, 35.57], [-9.78, 4.55, 34.89], [-4.74, 1.82, 34.89], [-6.47, 4.55, 34.33], [-1.43, 1.82, 34.33], [-3.16, 4.55, 33.76], [-8.2, 1.82, 33.76], [-2.16, 0.58, 33.08], [-4.99, 4.55, 33.11], [-2.17, 3.07, 33.08], [-7.21, 3.31, 33.08], [-10.04, 1.82, 33.11], [-7.21, 0.34, 33.08], [-9.81, 4.55, 32.96], [-4.76, 1.82, 32.96], [-5.63, 0.46, 31.98], [-8.15, 4.55, 31.98], [-5.63, 3.19, 31.98], [-0.59, 3.19, 31.98], [-3.11, 1.82, 31.98], [-0.58, 0.46, 31.98], [-6.5, 4.55, 31.0], [-1.45, 1.82, 31.0], [-4.05, 3.07, 30.88], [-1.22, 4.55, 30.85], [-4.05, 0.58, 30.89], [-9.1, 0.34, 30.88], [-6.27, 1.83, 30.85], [-9.09, 3.31, 30.89], [-3.05, 4.55, 30.21], [-8.1, 1.83, 30.2], [-9.79, 4.54, 29.65], [-4.73, 1.83, 29.64], [-6.45, 4.55, 29.08], [-1.43, 1.81, 29.08], [-5.42, 0.58, 28.4], [-8.28, 4.53, 28.48], [-5.45, 3.09, 28.35], [-0.41, 3.27, 28.39], [-3.24, 1.84, 28.39], [-0.39, 0.35, 28.42], [-2.99, 4.54, 28.28], [-8.09, 1.85, 28.26], [-8.91, 0.42, 27.31], [-1.29, 4.55, 27.32], [-8.91, 3.2, 27.27], [-3.83, 3.21, 27.22], [-6.36, 1.82, 27.35], [-3.82, 0.46, 27.26], [-9.74, 4.53, 26.36], [-4.72, 1.81, 26.22], [-7.28, 3.05, 26.19], [-4.36, 4.58, 26.1], [-7.27, 0.52, 26.39], [-2.19, 0.37, 26.29], [-9.46, 1.75, 25.98], [-2.24, 3.35, 26.21], [-6.17, 4.56, 25.65], [-1.29, 1.9, 25.52], [-7.86, 1.73, 25.09]], "largest_force_eV_per_A": 0.062}, "notes_on_the_results": {"warnings": ["The slab of MgAl₂O₄ carries a field, by which its levels are put 0.19 eV lower at the interface than in its middle. The values are less sure for that.", "Alone, the slab of MgAl₂O₄ has states deep in its gap, as a face that isn't fully reconstructed does. Its bare levels, the dipole and the work may therefore be far from a real surface's, and so may the line-up where the crystals hardly bond.", "The joined cell has next to no gap in r²SCAN, so the offsets depend on how the states there are filled."]}, "run_times": ["structure search with the learned potential PET-MAD and D3 (212 atoms): 547 s on 16 vCPUs (AMD EPYC).", "r²SCAN+rVV10 potentials and edges of a bulk crystal in our DFT code, 2 runs (10 to 14 atoms): 4 to 5 s each on 16 vCPUs (AMD EPYC).", "HSE06 band edges of a bulk crystal in our DFT code, 2 runs (10 to 14 atoms): 7 to 11 s each on 16 vCPUs (AMD EPYC, Intel Xeon).", "r²SCAN+rVV10 relaxation of a slab in our DFT code, 3 runs (100 to 212 atoms): 139 to 1,004 s each on 16 vCPUs (AMD EPYC, Intel Xeon).", "r²SCAN+rVV10 single point of a slab in our DFT code, 3 runs (100 to 212 atoms): 28 to 132 s each on 16 vCPUs (AMD EPYC)."]}